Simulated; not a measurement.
{"material": "Cmcm Nb₂B₃(010) on Cmcm InBr(010)", "family": "metals on semiconductors and insulators", "design": {"substrate": "InBr", "film": "Nb2B3", "fit": 1}, "method": "One abrupt interface between two stoichiometric slabs in vacuum, at 0 K, with the film strained to the substrate. Indices are on the axes of each space group's standard setting. Each crystal was relaxed beforehand in r²SCAN+rVV10 in VASP. The learned potential PET-MAD ranked its faces and endings, and with D3 chose the arrangement, and but for magnetic metals and some other magnets set the film's thinning and inner displacements and each slab's far face, which DFT holds as they are. r²SCAN+rVV10 in our DFT code (PAW, 480 eV, dipole correction) relaxed up to 6 Å on each side of the interface, and the same atoms of each slab alone, for up to three pairs of endings. The values are those of the pair with the highest work of separation less the cost of its two cuts, which is the potential's less what the bare slabs gain in DFT. Band edges are those of the unstrained bulk crystals in HSE06, plus any spin–orbit shift from r²SCAN in VASP, lined up by the atoms' potentials in each slab's middle, and followed to the interface along any field there.", "check_against_measurements": {"summary": "The barriers were compared with published measurements on 249 pairs, whatever face was measured and with a pair's two barriers related by its measured gap, and were 0.45 eV off for electrons and 0.53 for holes (root mean square), with the largest misses on wide gaps. Their differences between two substrates under one metal beat predicting none, though for electrons only narrowly without the gaps of over 5 eV, but those between two metals on one substrate didn't: they were 0.44 eV off against 0.38, though 70% of those measured at 0.2 eV or more had the right sign. The works were compared with those of 62 pairs, mostly from liquid drops on ceramics or glass and then raised by 28% (the median by which the solid metals' calculated surface energies exceed their liquids' measured surface tensions), and were 0.76 J/m² too high on average, most of all on nitrides, SiC and diamond, and their differences were worse than predicting none (1.04 against 0.54 J/m²). The dipole is unchecked. Where two metals' barriers were calculated to differ by 0.65 eV or more, the measured difference was typically a third of that, so a ranking of metals is the calculation's, and may not hold in real contacts. The 25 electron barriers that were calculated at 0.6 eV or less, with 1.5 eV or more for holes, were 0.5 eV too low on average. About a fifth of the library was added after this comparison: most of its magnets, ordered alloys and semimetals, every crystal of over 24 atoms, and those with Pr, Nd or a noble gas. Eleven electron barriers with those metals, seven of them Cr's, were then 0.77 eV off, or 0.43 without Cr on BN, which was 2.2 eV too low. Three more were stopped unfinished.", "properties": {"electron barrier": {"bar": "missed, with an error in a change of substrate of 0.63 eV, against a bar of 0.40 and 1.31 for predicting no change", "least_change_taken_as_resolved": "0.65 eV"}, "hole barrier": {"bar": "missed, with an error in a change of substrate of 0.80 eV, against a bar of 0.40 and 1.71 for predicting no change", "least_change_taken_as_resolved": "0.8 eV"}}, "failed": {"a barrier's change between two metals on one substrate": "an error of 0.44 eV, against a bar of 0.40 and 0.38 for predicting no change", "work of separation": "an error in a change of 1.04 J/m², against a bar of 0.45 and 0.54 for predicting no change"}}, "known_limit": "Against measurements of liquid metals on crystals with a gap, this method's works of separation did worse than predicting no change. They are those of ideal, clean faces, and can be many times the measured ones, above all on diamond, SiC and nitrides. Our DFT code often warns that a k-mesh, which is shifted off Γ, lacks the crystal's symmetry. For 107 bulk crystals with that warning, the HSE06 gaps were within 0.1 eV of VASP's. Its effect on the slabs is untested.", "warnings": ["Nothing tests how far the two crystals would react in time, or whether this interface could be grown. Other faces, endings or oxygen contents can give very different values."], "caution": "Some of these results are doubtful; see the notes after them.", "substrate": {"formula": "InBr", "space_group": "Cmcm", "lattice_lengths_A": [4.499, 12.216, 4.54], "face": "(010)", "cells_in_the_ending": 1, "outer_planes_before_relaxing": "In, Br at 0.6 Å, Br at 3.0 Å", "on_the_relaxed_bare_face": "each element's outermost atom lies at a depth of 0.0 Å for In and 0.6 Å for Br", "hse06_gap_eV": 1.31, "r2scan_rvv10_gap_without_spin_orbit_coupling_eV": 1.1, "spin_orbit_coupling_included": true, "bare_ionisation_energy_eV": 4.47, "bare_electron_affinity_eV": 3.17}, "film": {"formula": "Nb2B3", "space_group": "Cmcm", "lattice_lengths_A": [3.302, 19.476, 3.123], "face": "(010)", "cells_in_the_ending": 1, "outer_planes_before_relaxing": "Nb, B at 0.7 Å, B at 1.7 Å, Nb at 2.6 Å", "on_the_relaxed_bare_face": "each element's outermost atom lies at a depth of 0.0 Å for Nb and 0.7 Å for B", "note": "The lattice lengths are the unstrained crystal's, and the bare levels the strained film's.", "bare_work_function_eV": 4.17}, "fit": "2 cells of Nb₂B₃(010) on 1 of InBr(010), with [10-1] along [100], in 20.4 Å² and 56 atoms; the film is strained by +2.4% and −3.2% in the plane and +0.4% along its normal", "values": {"electron_barrier_eV": -0.21, "hole_barrier_eV": 1.52, "work_of_separation_J_per_m2": 1.27, "shortest_distance_across_A": 2.9, "interface_dipole_eV": 1.21}, "standard_errors": {"electron_barrier_eV": 0.21, "hole_barrier_eV": 0.21, "interface_dipole_eV": 0.21}, "definitions": {"electron_barrier_eV": "The substrate's conduction edge less the Fermi level.", "hole_barrier_eV": "The Fermi level less the substrate's valence edge.", "work_of_separation_J_per_m2": "The energy to part the interface into two relaxed slabs, with the film still strained.", "shortest_distance_across_A": "The shortest distance between an atom of the substrate and one of the film.", "interface_dipole_eV": "How far joining raises the film's levels against the substrate's, from where a common vacuum level puts them.", "standard_errors": "Rough allowances for tied endings, a field in a slab, charge in r²SCAN's bands or a semimetal's gap on the k-mesh. They aren't statistical, and leave out the method's own error."}, "search": ["the learned potential PET-MAD, with D3's dispersion, relaxed 32 placings, and has a work of separation of 1.32 J/m² for this one", "InBr ends, before relaxing and in one cell of its face, in In, Br at 0.6 Å, Br at 3.0 Å", "Nb₂B₃ ends, before relaxing and in one cell of its face, in Nb, B at 0.7 Å, B at 1.7 Å, Nb at 2.6 Å"], "other_endings": [], "bonding": "shortest distance across 2.90 Å (Nb–In, the film's atom first); contacts within 1.17 times their covalent radii and 0.7 Å of both atoms' shortest: Nb–In 9.8 per nm² at 2.90 Å, Nb–Br 9.8 per nm² at 2.90 Å", "structure": {"cell_A": [[4.499, 0.0, 0.0], [0.0, 4.54, 0.0], [0.0, 0.0, 56.0]], "symbols": "In Br Br In In Br Br In In Br Br In In Br Br In Nb B B Nb B B Nb B B Nb Nb B B Nb B B Nb B B Nb Nb B B Nb B B Nb B B Nb Nb B B Nb B B Nb B B Nb", "substrate_atoms": 16, "positions_from_the_learned_potential_A": [[0.0, 3.4, 7.14], [2.25, 1.14, 7.73], [0.0, 3.41, 10.13], [2.25, 1.14, 10.71], [2.25, 3.4, 13.28], [0.0, 1.14, 13.88], [2.25, 3.4, 16.27], [0.0, 1.14, 16.86], [4.5, 3.4, 19.39], [2.25, 1.14, 19.98], [0.0, 3.4, 22.38], [2.25, 1.14, 22.97], [2.21, 3.4, 25.28], [4.47, 1.17, 26.25], [2.17, 3.46, 28.9], [4.43, 1.18, 29.0], [1.04, 0.06, 48.86], [1.04, 2.33, 48.16], [2.16, 3.46, 47.2], [4.42, 3.46, 46.29], [2.16, 3.46, 45.41], [1.04, 2.33, 44.51], [1.04, 0.06, 43.63], [1.04, 2.33, 42.72], [2.16, 3.47, 41.75], [4.41, 3.47, 41.02], [2.16, 3.47, 39.16], [4.41, 3.47, 38.43], [1.04, 0.06, 37.46], [1.04, 2.33, 36.55], [1.04, 0.06, 35.67], [4.42, 3.46, 34.77], [4.42, 1.2, 33.88], [4.42, 3.46, 32.96], [1.02, 0.08, 32.04], [3.25, 0.01, 31.29], [3.29, 2.33, 48.86], [3.29, 0.06, 48.16], [4.41, 1.19, 47.2], [2.17, 1.19, 46.29], [4.41, 1.19, 45.41], [3.29, 0.06, 44.51], [3.29, 2.33, 43.63], [3.29, 0.06, 42.72], [4.41, 1.2, 41.75], [2.16, 1.2, 41.02], [4.41, 1.2, 39.16], [2.16, 1.2, 38.43], [3.29, 2.33, 37.46], [3.29, 0.06, 36.55], [3.29, 2.33, 35.67], [2.17, 1.19, 34.77], [2.17, 3.47, 33.88], [2.17, 1.19, 32.96], [3.31, 2.31, 32.04], [1.09, 2.38, 31.29]], "relaxed_positions_A": [[0.0, 3.4, 7.14], [2.25, 1.14, 7.73], [0.0, 3.41, 10.13], [2.25, 1.14, 10.71], [2.25, 3.4, 13.28], [0.0, 1.14, 13.88], [2.25, 3.4, 16.27], [0.0, 1.14, 16.86], [4.5, 3.4, 19.39], [2.25, 1.14, 19.98], [0.0, 3.4, 22.38], [2.25, 1.14, 22.97], [2.22, 3.41, 25.35], [4.48, 1.15, 26.1], [2.18, 3.45, 28.84], [4.46, 1.15, 28.89], [1.04, 0.05, 48.91], [1.04, 2.32, 48.21], [2.17, 3.46, 47.25], [4.42, 3.46, 46.34], [2.17, 3.46, 45.46], [1.04, 2.33, 44.56], [1.04, 0.06, 43.68], [1.04, 2.33, 42.77], [2.17, 3.46, 41.8], [4.42, 3.46, 41.07], [2.17, 3.46, 39.21], [4.42, 3.46, 38.48], [1.04, 0.06, 37.51], [1.04, 2.33, 36.6], [1.04, 0.06, 35.69], [4.42, 3.46, 34.79], [4.42, 1.19, 33.9], [4.42, 3.46, 32.95], [1.03, 0.08, 32.05], [3.27, 0.03, 31.29], [3.29, 2.32, 48.91], [3.29, 0.05, 48.21], [4.42, 1.19, 47.25], [2.17, 1.19, 46.34], [4.42, 1.19, 45.46], [3.29, 0.06, 44.56], [3.29, 2.33, 43.68], [3.29, 0.06, 42.77], [4.42, 1.19, 41.8], [2.17, 1.19, 41.07], [4.42, 1.19, 39.21], [2.17, 1.19, 38.48], [3.29, 2.33, 37.51], [3.29, 0.06, 36.6], [3.29, 2.33, 35.69], [2.17, 1.19, 34.79], [2.17, 3.46, 33.88], [2.17, 1.19, 32.95], [3.31, 2.31, 32.05], [1.07, 2.36, 31.29]], "largest_force_eV_per_A": 0.069}, "notes_on_the_results": {"warnings": ["The Fermi level has reached r²SCAN's own conduction band, whose carriers hold it back, so the barriers are less sure. The edges are read just behind the relaxed atoms.", "A negative barrier's size isn't reliable, since the edges were corrected after the charge had settled, and the k-mesh misses the band's extremum. It means that there is little or no barrier, and that the other is about the gap."]}, "run_times": ["structure search with the learned potential PET-MAD and D3 (56 atoms): 112 s on 16 vCPUs (AMD EPYC).", "r²SCAN+rVV10 potentials and edges of a bulk crystal in our DFT code (4 atoms): 7 s on 16 vCPUs (AMD EPYC).", "HSE06 band edges of a bulk crystal in our DFT code (4 atoms): 8 s on 16 vCPUs (AMD EPYC).", "r²SCAN+rVV10 relaxation of a slab in our DFT code, 2 runs (16 to 56 atoms): 13 to 605 s each on 16 vCPUs (Intel Xeon).", "r²SCAN+rVV10 single point of a slab in our DFT code, 2 runs (16 to 56 atoms): 9 to 137 s each on 16 vCPUs (AMD EPYC).", "r²SCAN+rVV10 relaxation of a slab in our DFT code (40 atoms): 139 s on 16 vCPUs (Intel Xeon).", "r²SCAN+rVV10 single point of a slab in our DFT code (40 atoms): 159 s on 16 vCPUs (Intel Xeon)."]}